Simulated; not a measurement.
{"material": "C2/m NbSb₂(20-1) on P4/nmm SrHCl(001)", "family": "metals on semiconductors and insulators", "design": {"substrate": "SrHCl", "film": "NbSb2", "fit": 1}, "method": "One abrupt interface between two stoichiometric slabs in vacuum, at 0 K, with the film strained to the substrate. Indices are on the axes of each space group's standard setting. Each crystal was relaxed beforehand in r²SCAN+rVV10 in VASP. The learned potential PET-MAD ranked its faces and endings, and with D3 chose the arrangement, and but for magnetic metals and some other magnets set the film's thinning and inner displacements and each slab's far face, which DFT holds as they are. r²SCAN+rVV10 in our DFT code (PAW, 480 eV, dipole correction) relaxed up to 6 Å on each side of the interface, and the same atoms of each slab alone, for up to three pairs of endings. The values are those of the pair with the highest work of separation less the cost of its two cuts, which is the potential's less what the bare slabs gain in DFT. Band edges are those of the unstrained bulk crystals in HSE06, plus any spin–orbit shift from r²SCAN in VASP, lined up by the atoms' potentials in each slab's middle, and followed to the interface along any field there.", "check_against_measurements": {"summary": "The barriers were compared with published measurements on 249 pairs, whatever face was measured and with a pair's two barriers related by its measured gap, and were 0.45 eV off for electrons and 0.53 for holes (root mean square), with the largest misses on wide gaps. Their differences between two substrates under one metal beat predicting none, though for electrons only narrowly without the gaps of over 5 eV, but those between two metals on one substrate didn't: they were 0.44 eV off against 0.38, though 70% of those measured at 0.2 eV or more had the right sign. The works were compared with those of 62 pairs, mostly from liquid drops on ceramics or glass and then raised by 28% (the median by which the solid metals' calculated surface energies exceed their liquids' measured surface tensions), and were 0.76 J/m² too high on average, most of all on nitrides, SiC and diamond, and their differences were worse than predicting none (1.04 against 0.54 J/m²). The dipole is unchecked. Where two metals' barriers were calculated to differ by 0.65 eV or more, the measured difference was typically a third of that, so a ranking of metals is the calculation's, and may not hold in real contacts. The 25 electron barriers that were calculated at 0.6 eV or less, with 1.5 eV or more for holes, were 0.5 eV too low on average. About a fifth of the library was added after this comparison: most of its magnets, ordered alloys and semimetals, every crystal of over 24 atoms, and those with Pr, Nd or a noble gas. Eleven electron barriers with those metals, seven of them Cr's, were then 0.77 eV off, or 0.43 without Cr on BN, which was 2.2 eV too low. Three more were stopped unfinished.", "properties": {"electron barrier": {"bar": "missed, with an error in a change of substrate of 0.63 eV, against a bar of 0.40 and 1.31 for predicting no change", "least_change_taken_as_resolved": "0.65 eV"}, "hole barrier": {"bar": "missed, with an error in a change of substrate of 0.80 eV, against a bar of 0.40 and 1.71 for predicting no change", "least_change_taken_as_resolved": "0.8 eV"}}, "failed": {"a barrier's change between two metals on one substrate": "an error of 0.44 eV, against a bar of 0.40 and 0.38 for predicting no change", "work of separation": "an error in a change of 1.04 J/m², against a bar of 0.45 and 0.54 for predicting no change"}}, "known_limit": "Against measurements of liquid metals on crystals with a gap, this method's works of separation did worse than predicting no change. They are those of ideal, clean faces, and can be many times the measured ones, above all on diamond, SiC and nitrides.", "warnings": ["Nothing tests how far the two crystals would react in time, or whether this interface could be grown. Other faces, endings or oxygen contents can give very different values."], "caution": "Some of these results are doubtful; see the notes after them.", "substrate": {"formula": "SrHCl", "space_group": "P4/nmm", "lattice_lengths_A": [4.085, 4.085, 6.942], "face": "(001)", "cells_in_the_ending": 1, "outer_planes_before_relaxing": "Cl, Sr at 1.0 Å, H₂ at 2.4 Å", "on_the_relaxed_bare_face": "each element's outermost atom lies at a depth of 0.0 Å for Cl, 1.1 Å for Sr and 2.5 Å for H", "hse06_gap_eV": 5.04, "r2scan_rvv10_gap_without_spin_orbit_coupling_eV": 4.34, "spin_orbit_coupling_included": true, "bare_ionisation_energy_eV": 6.93, "bare_electron_affinity_eV": 1.88}, "film": {"formula": "NbSb2", "space_group": "C2/m", "lattice_lengths_A": [10.262, 3.658, 8.371], "face": "(20-1)", "cells_in_the_ending": 1, "outer_planes_before_relaxing": "Sb, Sb at 0.3 Å, Nb at 1.0 Å, Nb at 2.1 Å", "on_the_relaxed_bare_face": "each element's outermost atom lies at a depth of 0.0 Å for Sb and 1.0 Å for Nb", "note": "The lattice lengths are the unstrained crystal's, and the bare levels the strained film's.", "bare_work_function_eV": 4.84}, "fit": "5 cells of NbSb₂(20-1) on 8 of SrHCl(001), with [132] along [120], in 133.5 Å² and 234 atoms; the film is strained by +0.0% and −0.1% in the plane and +0.3% along its normal", "values": {"electron_barrier_eV": 2.93, "hole_barrier_eV": 2.11, "work_of_separation_J_per_m2": 0.24, "shortest_distance_across_A": 3.38, "interface_dipole_eV": 0.02}, "standard_errors": {}, "definitions": {"electron_barrier_eV": "The substrate's conduction edge less the Fermi level.", "hole_barrier_eV": "The Fermi level less the substrate's valence edge.", "work_of_separation_J_per_m2": "The energy to part the interface into two relaxed slabs, with the film still strained.", "shortest_distance_across_A": "The shortest distance between an atom of the substrate and one of the film.", "interface_dipole_eV": "How far joining raises the film's levels against the substrate's, from where a common vacuum level puts them."}, "search": ["the learned potential PET-MAD, with D3's dispersion, relaxed 32 placings, and has a work of separation of 0.29 J/m² for this one", "SrHCl ends, before relaxing and in one cell of its face, in Cl, Sr at 1.0 Å, H₂ at 2.4 Å", "NbSb₂ ends, before relaxing and in one cell of its face, in Sb, Sb at 0.3 Å, Nb at 1.0 Å, Nb at 2.1 Å"], "other_endings": [], "bonding": "shortest distance across 3.38 Å (Sb–Cl, the film's atom first); contacts within 1.17 times their covalent radii and 0.7 Å of both atoms' shortest: none", "structure": {"cell_A": [[4.085, 8.169, 0.0], [-12.254, 8.169, 0.0], [0.0, 0.0, 50.4]], "symbols": "Cl Sr H H Sr Cl Cl Sr H H Sr Cl Cl Sr H H Sr Cl Cl Sr H H Sr Cl Cl Sr H H Sr Cl Cl Sr H H Sr Cl Cl Sr H H Sr Cl Cl Sr H H Sr Cl Cl Sr H H Sr Cl Cl Sr H H Sr Cl Cl Sr H H Sr Cl Cl Sr H H Sr Cl Cl Sr H H Sr Cl Cl Sr H H Sr Cl Cl Sr H H Sr Cl Cl Sr H H Sr Cl Cl Sr H H Sr Cl Cl Sr H H Sr Cl Cl Sr H H Sr Cl Cl Sr H H Sr Cl Cl Sr H H Sr Cl Cl Sr H H Sr Cl Cl Sr H H Sr Cl Cl Sr H H Sr Cl Sb Sb Nb Nb Sb Sb Sb Sb Nb Nb Sb Sb Sb Sb Nb Nb Sb Sb Sb Sb Nb Nb Sb Sb Sb Sb Nb Nb Sb Sb Sb Sb Nb Nb Sb Sb Sb Sb Nb Nb Sb Sb Sb Sb Nb Nb Sb Sb Sb Sb Nb Nb Sb Sb Sb Sb Nb Nb Sb Sb Sb Sb Nb Nb Sb Sb Sb Sb Nb Nb Sb Sb Sb Sb Nb Nb Sb Sb Sb Sb Nb Nb Sb Sb Sb Sb Nb Nb Sb Sb", "substrate_atoms": 144, "positions_from_the_learned_potential_A": [[-6.12, 8.17, 7.66], [-8.17, 10.21, 8.77], [-8.17, 8.17, 10.18], [-6.13, 10.21, 10.18], [-6.13, 8.17, 11.57], [-8.17, 10.21, 12.62], [-6.13, 8.17, 14.68], [-8.17, 10.21, 15.72], [-8.17, 8.17, 17.12], [-6.13, 10.21, 17.12], [-6.13, 8.17, 18.53], [-8.17, 10.21, 19.57], [-6.13, 8.17, 21.62], [-8.17, 10.21, 22.7], [-8.17, 8.15, 24.06], [-6.13, 10.21, 24.06], [-6.13, 8.16, 25.46], [-8.18, 10.19, 26.42], [-6.12, 12.26, 7.66], [-8.17, 14.3, 8.77], [-8.17, 12.26, 10.18], [-6.13, 14.3, 10.18], [-6.13, 12.26, 11.57], [-8.17, 14.3, 12.62], [-6.13, 12.25, 14.68], [-8.17, 14.3, 15.72], [-8.17, 12.25, 17.12], [-6.13, 14.3, 17.12], [-6.13, 12.25, 18.53], [-8.17, 14.3, 19.57], [-6.13, 12.25, 21.62], [-8.16, 14.29, 22.71], [-8.16, 12.24, 24.05], [-6.11, 14.28, 24.07], [-6.11, 12.25, 25.53], [-8.23, 14.27, 26.33], [-2.04, 4.09, 7.66], [-4.08, 6.13, 8.77], [-4.08, 4.09, 10.18], [-2.04, 6.13, 10.18], [-2.04, 4.09, 11.57], [-4.08, 6.13, 12.62], [-2.04, 4.08, 14.68], [-4.08, 6.13, 15.72], [-4.08, 4.08, 17.12], [-2.04, 6.13, 17.12], [-2.04, 4.08, 18.53], [-4.08, 6.13, 19.57], [-2.04, 4.08, 21.62], [-4.08, 6.13, 22.7], [-4.07, 4.1, 24.08], [-2.06, 6.13, 24.09], [-2.04, 4.12, 25.54], [-4.14, 6.14, 26.48], [-2.04, 8.17, 7.66], [-4.08, 10.21, 8.77], [-4.08, 8.17, 10.18], [-2.04, 10.21, 10.18], [-2.04, 8.17, 11.57], [-4.08, 10.21, 12.62], [-2.04, 8.17, 14.68], [-4.08, 10.21, 15.72], [-4.08, 8.17, 17.12], [-2.04, 10.21, 17.12], [-2.04, 8.17, 18.53], [-4.08, 10.21, 19.57], [-2.04, 8.17, 21.62], [-4.08, 10.22, 22.73], [-4.07, 8.16, 24.06], [-2.03, 10.21, 24.07], [-2.05, 8.17, 25.54], [-4.08, 10.22, 26.34], [-6.12, 4.09, 7.66], [-8.17, 6.13, 8.77], [-4.08, 12.26, 10.18], [-6.13, 6.13, 10.18], [-6.13, 4.09, 11.57], [-8.17, 6.13, 12.62], [-6.13, 4.08, 14.68], [-8.17, 6.13, 15.72], [-4.08, 12.25, 17.12], [-6.13, 6.13, 17.12], [-6.13, 4.08, 18.53], [-8.17, 6.13, 19.57], [-6.13, 4.08, 21.62], [-8.17, 6.12, 22.7], [-4.08, 12.27, 24.07], [-6.13, 6.12, 24.05], [-6.11, 4.08, 25.5], [-8.15, 6.14, 26.46], [-10.21, 8.17, 7.66], [0.0, 2.05, 8.77], [0.0, 0.0, 10.18], [-10.21, 10.21, 10.18], [-10.21, 8.17, 11.57], [0.0, 2.04, 12.62], [-10.21, 8.17, 14.68], [0.0, 2.04, 15.72], [0.0, 0.0, 17.12], [-10.21, 10.21, 17.12], [-10.21, 8.17, 18.53], [0.0, 2.04, 19.57], [-10.21, 8.17, 21.62], [0.0, 2.05, 22.71], [-12.24, 8.16, 24.03], [-10.2, 10.2, 24.04], [-10.21, 8.14, 25.49], [0.03, 2.03, 26.33], [2.04, 4.09, 7.66], [0.0, 6.13, 8.77], [0.0, 4.09, 10.18], [2.04, 6.13, 10.18], [2.04, 4.09, 11.57], [0.0, 6.13, 12.62], [2.04, 4.08, 14.68], [0.0, 6.13, 15.72], [0.0, 4.08, 17.12], [2.04, 6.13, 17.12], [2.04, 4.08, 18.53], [0.0, 6.13, 19.57], [2.04, 4.08, 21.62], [-0.02, 6.13, 22.7], [-0.01, 4.1, 24.06], [2.03, 6.13, 24.01], [2.04, 4.09, 25.44], [0.04, 6.16, 26.41], [2.04, 8.17, 7.66], [0.0, 10.21, 8.77], [0.0, 8.17, 10.18], [-2.04, 2.04, 10.18], [2.04, 8.17, 11.57], [0.0, 10.21, 12.62], [2.04, 8.17, 14.68], [0.0, 10.21, 15.72], [0.0, 8.17, 17.12], [-2.04, 2.04, 17.12], [2.04, 8.17, 18.53], [0.0, 10.21, 19.57], [2.04, 8.17, 21.62], [0.0, 10.22, 22.71], [-0.01, 8.18, 24.05], [-2.05, 2.07, 24.05], [2.04, 8.18, 25.42], [0.05, 10.2, 26.44], [-0.15, 2.18, 42.74], [-8.73, 12.18, 42.48], [-9.8, 9.61, 41.67], [-6.68, 13.21, 40.57], [-7.73, 10.64, 40.02], [0.89, 2.7, 39.63], [0.01, 0.22, 37.66], [-8.51, 10.25, 37.34], [1.05, 2.78, 36.7], [-6.47, 11.27, 35.54], [-9.16, 11.96, 34.91], [-11.15, 8.93, 34.59], [-6.31, 11.35, 32.64], [-9.96, 11.6, 32.23], [-10.99, 9.02, 31.68], [-7.88, 12.64, 30.61], [-8.91, 10.06, 29.8], [-0.46, 2.02, 29.7], [-6.68, 15.25, 42.74], [-7.09, 8.91, 42.48], [-8.17, 6.34, 41.67], [-5.04, 9.94, 40.57], [-6.09, 7.37, 40.02], [-9.73, 7.6, 39.63], [-6.52, 13.29, 37.66], [-6.88, 6.99, 37.34], [-9.57, 7.68, 36.7], [-4.84, 8.0, 35.54], [-7.53, 8.69, 34.91], [-5.44, 13.83, 34.59], [-4.67, 8.07, 32.64], [-8.32, 8.29, 32.24], [-5.28, 13.9, 31.64], [-6.24, 9.32, 30.61], [-7.29, 6.78, 29.8], [-6.9, 15.16, 29.56], [-5.05, 11.98, 42.74], [-5.46, 5.64, 42.48], [-2.45, 11.24, 41.67], [-3.41, 6.67, 40.57], [-4.46, 4.11, 40.02], [-4.01, 12.5, 39.63], [-4.89, 10.02, 37.66], [-5.25, 3.72, 37.34], [-3.85, 12.58, 36.7], [-3.21, 4.73, 35.54], [-5.89, 5.42, 34.91], [-3.8, 10.56, 34.59], [-3.06, 4.8, 32.63], [-6.67, 5.01, 32.21], [-3.66, 10.65, 31.62], [-4.62, 6.07, 30.59], [-1.61, 11.69, 29.67], [-5.37, 11.85, 29.5], [-3.42, 8.71, 42.74], [0.26, 10.54, 42.48], [-0.81, 7.97, 41.67], [-1.77, 3.41, 40.57], [1.26, 9.01, 40.02], [-2.38, 9.24, 39.63], [-3.25, 6.75, 37.66], [0.47, 8.62, 37.34], [-2.21, 9.32, 36.7], [-1.57, 1.47, 35.54], [-0.17, 10.32, 34.91], [-2.17, 7.3, 34.59], [-1.45, 1.53, 32.64], [-1.0, 9.93, 32.22], [-2.01, 7.35, 31.64], [-3.03, 2.8, 30.6], [0.07, 8.39, 29.75], [-3.65, 8.58, 29.56], [-1.78, 5.44, 42.74], [1.89, 7.28, 42.48], [0.82, 4.71, 41.67], [-0.14, 0.14, 40.57], [-9.36, 13.91, 40.02], [-0.74, 5.97, 39.63], [-1.62, 3.48, 37.66], [2.11, 5.35, 37.34], [-0.58, 6.05, 36.7], [-8.11, 14.54, 35.54], [1.46, 7.06, 34.91], [-0.53, 4.03, 34.59], [-7.95, 14.63, 32.65], [0.67, 6.66, 32.22], [-0.38, 4.11, 31.66], [2.73, 7.67, 30.6], [1.71, 5.12, 29.68], [-2.05, 5.28, 29.55]], "relaxed_positions_A": [[-6.12, 8.17, 7.66], [-8.17, 10.21, 8.77], [-8.17, 8.17, 10.18], [-6.13, 10.21, 10.18], [-6.13, 8.17, 11.57], [-8.17, 10.21, 12.62], [-6.13, 8.17, 14.68], [-8.17, 10.21, 15.72], [-8.17, 8.17, 17.12], [-6.13, 10.21, 17.12], [-6.13, 8.17, 18.53], [-8.17, 10.21, 19.57], [-6.13, 8.17, 21.62], [-8.17, 10.21, 22.65], [-8.17, 8.16, 24.04], [-6.13, 10.21, 24.04], [-6.12, 8.16, 25.43], [-8.15, 10.21, 26.48], [-6.12, 12.26, 7.66], [-8.17, 14.3, 8.77], [-8.17, 12.26, 10.18], [-6.13, 14.3, 10.18], [-6.13, 12.26, 11.57], [-8.17, 14.3, 12.62], [-6.13, 12.25, 14.68], [-8.17, 14.3, 15.72], [-8.17, 12.25, 17.12], [-6.13, 14.3, 17.12], [-6.13, 12.25, 18.53], [-8.17, 14.3, 19.57], [-6.13, 12.25, 21.62], [-8.17, 14.29, 22.65], [-8.16, 12.24, 24.03], [-6.12, 14.29, 24.05], [-6.12, 12.25, 25.45], [-8.22, 14.27, 26.44], [-2.04, 4.09, 7.66], [-4.08, 6.13, 8.77], [-4.08, 4.09, 10.18], [-2.04, 6.13, 10.18], [-2.04, 4.09, 11.57], [-4.08, 6.13, 12.62], [-2.04, 4.08, 14.68], [-4.08, 6.13, 15.72], [-4.08, 4.08, 17.12], [-2.04, 6.13, 17.12], [-2.04, 4.08, 18.53], [-4.08, 6.13, 19.57], [-2.04, 4.08, 21.62], [-4.09, 6.13, 22.65], [-4.08, 4.1, 24.06], [-2.06, 6.14, 24.06], [-2.04, 4.1, 25.46], [-4.13, 6.14, 26.56], [-2.04, 8.17, 7.66], [-4.08, 10.21, 8.77], [-4.08, 8.17, 10.18], [-2.04, 10.21, 10.18], [-2.04, 8.17, 11.57], [-4.08, 10.21, 12.62], [-2.04, 8.17, 14.68], [-4.08, 10.21, 15.72], [-4.08, 8.17, 17.12], [-2.04, 10.21, 17.12], [-2.04, 8.17, 18.53], [-4.08, 10.21, 19.57], [-2.04, 8.17, 21.62], [-4.08, 10.21, 22.67], [-4.08, 8.16, 24.05], [-2.03, 10.21, 24.06], [-2.05, 8.17, 25.47], [-4.08, 10.22, 26.43], [-6.12, 4.09, 7.66], [-8.17, 6.13, 8.77], [-4.08, 12.26, 10.18], [-6.13, 6.13, 10.18], [-6.13, 4.09, 11.57], [-8.17, 6.13, 12.62], [-6.13, 4.08, 14.68], [-8.17, 6.13, 15.72], [-4.08, 12.25, 17.12], [-6.13, 6.13, 17.12], [-6.13, 4.08, 18.53], [-8.17, 6.13, 19.57], [-6.13, 4.08, 21.62], [-8.17, 6.12, 22.65], [-4.08, 12.26, 24.05], [-6.13, 6.12, 24.05], [-6.12, 4.09, 25.47], [-8.18, 6.13, 26.5], [-10.21, 8.17, 7.66], [0.0, 2.05, 8.77], [0.0, 0.0, 10.18], [-10.21, 10.21, 10.18], [-10.21, 8.17, 11.57], [0.0, 2.04, 12.62], [-10.21, 8.17, 14.68], [0.0, 2.04, 15.72], [0.0, 0.0, 17.12], [-10.21, 10.21, 17.12], [-10.21, 8.17, 18.53], [0.0, 2.04, 19.57], [-10.21, 8.17, 21.62], [0.0, 2.04, 22.66], [-12.25, 8.17, 24.04], [-10.2, 10.2, 24.04], [-10.21, 8.15, 25.45], [0.03, 2.04, 26.43], [2.04, 4.09, 7.66], [0.0, 6.13, 8.77], [0.0, 4.09, 10.18], [2.04, 6.13, 10.18], [2.04, 4.09, 11.57], [0.0, 6.13, 12.62], [2.04, 4.08, 14.68], [0.0, 6.13, 15.72], [0.0, 4.08, 17.12], [2.04, 6.13, 17.12], [2.04, 4.08, 18.53], [0.0, 6.13, 19.57], [2.04, 4.08, 21.62], [-0.01, 6.13, 22.65], [-0.01, 4.09, 24.04], [2.03, 6.13, 24.02], [2.04, 4.09, 25.42], [0.01, 6.15, 26.47], [2.04, 8.17, 7.66], [0.0, 10.21, 8.77], [0.0, 8.17, 10.18], [-2.04, 2.04, 10.18], [2.04, 8.17, 11.57], [0.0, 10.21, 12.62], [2.04, 8.17, 14.68], [0.0, 10.21, 15.72], [0.0, 8.17, 17.12], [-2.04, 2.04, 17.12], [2.04, 8.17, 18.53], [0.0, 10.21, 19.57], [2.04, 8.17, 21.62], [-0.0, 10.22, 22.66], [-0.01, 8.18, 24.04], [-2.04, 2.06, 24.04], [2.04, 8.17, 25.41], [0.05, 10.22, 26.51], [-0.18, 2.15, 42.88], [-8.76, 12.15, 42.62], [-9.83, 9.58, 41.8], [-6.71, 13.18, 40.7], [-7.76, 10.61, 40.15], [0.86, 2.67, 39.77], [-0.02, 0.19, 37.79], [-8.55, 10.22, 37.47], [1.02, 2.75, 36.84], [-6.51, 11.24, 35.68], [-9.19, 11.93, 35.04], [-11.19, 8.9, 34.72], [-6.32, 11.34, 32.73], [-9.97, 11.6, 32.3], [-11.02, 8.99, 31.8], [-7.88, 12.62, 30.66], [-8.92, 10.04, 29.88], [-0.4, 2.04, 29.78], [-6.72, 15.22, 42.88], [-7.13, 8.88, 42.62], [-8.2, 6.31, 41.8], [-5.08, 9.91, 40.7], [-6.13, 7.34, 40.15], [-9.76, 7.57, 39.77], [-6.56, 13.26, 37.79], [-6.91, 6.96, 37.47], [-9.6, 7.65, 36.84], [-4.87, 7.97, 35.68], [-7.56, 8.66, 35.04], [-5.47, 13.8, 34.72], [-4.69, 8.06, 32.72], [-8.32, 8.31, 32.3], [-5.29, 13.89, 31.77], [-6.24, 9.34, 30.65], [-7.29, 6.77, 29.87], [-6.87, 15.16, 29.69], [-5.08, 11.95, 42.88], [-5.5, 5.61, 42.62], [-2.48, 11.21, 41.8], [-3.44, 6.65, 40.7], [-4.49, 4.08, 40.15], [-4.04, 12.47, 39.77], [-4.92, 9.99, 37.79], [-5.28, 3.69, 37.47], [-3.88, 12.55, 36.84], [-3.24, 4.71, 35.68], [-5.93, 5.39, 35.04], [-3.84, 10.54, 34.72], [-3.07, 4.79, 32.72], [-6.67, 5.02, 32.29], [-3.67, 10.62, 31.76], [-4.61, 6.06, 30.63], [-1.6, 11.67, 29.74], [-5.27, 11.88, 29.66], [-3.45, 8.68, 42.88], [0.22, 10.52, 42.62], [-0.85, 7.94, 41.8], [-1.81, 3.38, 40.7], [1.22, 8.98, 40.15], [-2.41, 9.21, 39.77], [-3.29, 6.72, 37.79], [0.44, 8.59, 37.47], [-2.25, 9.29, 36.84], [-1.61, 1.44, 35.68], [-0.21, 10.29, 35.04], [-2.2, 7.27, 34.72], [-1.45, 1.52, 32.72], [-0.99, 9.94, 32.3], [-2.02, 7.34, 31.78], [-3.02, 2.8, 30.64], [0.06, 8.38, 29.83], [-3.6, 8.61, 29.69], [-1.82, 5.41, 42.88], [1.86, 7.25, 42.62], [0.79, 4.68, 41.8], [-0.18, 0.11, 40.7], [-9.4, 13.88, 40.15], [-0.78, 5.94, 39.77], [-1.65, 3.46, 37.79], [2.07, 5.32, 37.47], [-0.61, 6.02, 36.84], [-8.14, 14.51, 35.68], [1.43, 7.03, 35.04], [-0.57, 4.0, 34.72], [-7.95, 14.6, 32.73], [0.66, 6.66, 32.29], [-0.4, 4.09, 31.78], [2.74, 7.68, 30.65], [1.72, 5.11, 29.77], [-1.99, 5.31, 29.69]], "largest_force_eV_per_A": 0.054}, "notes_on_the_results": {"warnings": ["NbSb₂ has few states at its Fermi level, which its faces, strain or doping can therefore move, and it's calculated without spin–orbit coupling."]}, "run_times": ["structure search with the learned potential PET-MAD and D3 (234 atoms): 191 s on 16 vCPUs (Intel Xeon).", "r²SCAN+rVV10 potentials and edges of a bulk crystal in our DFT code (6 atoms): 6 s on 16 vCPUs (AMD EPYC).", "HSE06 band edges of a bulk crystal in our DFT code (6 atoms): 14 s on 16 vCPUs (Intel Xeon).", "r²SCAN+rVV10 relaxation of a slab in our DFT code, 3 runs (90 to 234 atoms): 77 to 907 s each on 16 vCPUs (AMD EPYC, Intel Xeon).", "r²SCAN+rVV10 single point of a slab in our DFT code (234 atoms): 628 s on 60 vCPUs (Intel Xeon).", "r²SCAN+rVV10 single point of a slab in our DFT code, 2 runs (90 to 144 atoms): 120 to 355 s each on 16 vCPUs (Intel Xeon)."]}